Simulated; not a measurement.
{"title": "O dissolved in CuAl₂, between its sites and at its vacancies", "series": ["Light impurities in CuAl₂, at Al vacancies", "Light impurities in CuAl₂, at Cu vacancies", "Light impurities in CuAl₂, between the sites", "O in intermetallic compounds, at vacancies", "O in intermetallic compounds, between the sites"], "method": "Plane-wave PAW DFT in VASP 6.6.1, in a neutral periodic cell of the ideal crystal, of fixed size, with no spin–orbit coupling. The supercells have no spin, though PBEsol tested the guest's main structures for a moment. The learned potentials PET-MAD-S 1.6 and PET-OMat-S 1.0 proposed structures and shaped the optimiser's steps, and give none of the values. r²SCAN relaxed them with quicker settings: a coarse 2×2×2 k-mesh, a smearing of 0.2 eV, a cutoff of 400 eV, and softer PAW datasets, some with fewer semicore shells. Those also gave the guest's force constants, by central differences with the host held still. Its final energies are single points at 500 eV, with the recommended or harder datasets, on a 5×5×5 mesh in the coarse mesh's density (Harris's energy), extrapolated from a smearing of 0.1 eV to none. For those each structure was given any symmetry that it had within 0.1 Å, and stretched to those datasets' lattice, which was relaxed at 800 eV. r²SCAN+rVV10, PBEsol and RPBE gave single points at those structures on the coarse mesh, stretched to each one's own lattice (for r²SCAN+rVV10 only to first order, by the pressure), and take r²SCAN's correction for the mesh and its force constants. Each relaxed its own gases and elements.", "search": "Each potential relaxed the guest from starts all over the crystal and within 2.8 Å of each vacancy, and shook the lowest forms. Forms with a neighbour of another element in the vacancy, and the guest at that neighbour's site, were also sought. r²SCAN screened the unlike low ones by single points, and relaxed the likeliest. A lower form can be missed, and the guest meets no other defect or guest. Twenty random cases were searched again, harder and from another seed but with the same potentials. They gave no lower interstitial, and one trap that was 0.04 eV lower. ", "definitions": "A solution energy is that of putting one guest atom in the crystal, in the lowest form found, and is positive where that costs energy. It's static unless it has the zero-point energies, of the guest and the gas alone. At a vacancy the guest may take the empty site or lie beside it, and the removed atom joins its own pure element (face-centred cubic Al; face-centred cubic Cu), so those energies are lower in a crystal that is poor in that element, and the sites are not for one equilibrium. A binding energy is that gained when an interstitial guest meets a vacancy that is already there. A solubility is the guests per host atom in equilibrium with 1 bar of each named gas, for an ideal gas and guests that don't meet. Above about −2 it only says how far the guest's activity must fall for the solution to be dilute, and any compound that the guest forms with the host would cap it. Values at a temperature count the guest's own harmonic vibrations and its equivalent places, but not the host's vibrations, expansion, melting or changes of phase, which can be worth a decade or two. A relaxation volume is the defect's swelling of the crystal at a fixed shape: the rise in the cell's pressure times its volume, over the bulk modulus for an even scaling of the perfect crystal. A free crystal's can differ much where the crystal is anisotropic or its atoms shift under pressure, and a small one even in sign. The strain energy is roughly what the even swelling would release, and hasn't been taken off.", "known_errors": "We found no sound measurement for this sort of guest and host, so these values are unchecked. In tests, a still finer mesh moved solution and binding energies by up to 0.07 eV (6%) in eight cases, harder datasets at 600 eV by up to 0.04 eV (1%) in six, and a self-consistent density moved five solution energies by up to 0.03 eV (1%). Seventeen metals' vacancies were within 3% of a second program's. The fine mesh's own correction can be 0.6 eV (20 to 60%), so the other methods, which borrow it, aren't wholly independent. The cell's size wasn't tested. Relaxation volumes come from the coarse mesh, and were up to 12% off for five interstitials, and probably about 20% for copper's vacancy, though one doubtful test gave 50%.", "host": {"name": "CuAl₂", "structure": "the θ phase", "space_group": "I4/mcm (140)", "r²SCAN lattice constants, Å": [5.994, 5.994, 4.793], "r²SCAN bulk modulus, under a uniform stretch with no relaxation, GPa": 113, "supercell": "96 sites, about 12 Å or more from their images", "formation energy, eV per atom": {"r²SCAN": -0.16, "r²SCAN+rVV10": -0.15, "PBEsol": -0.17, "RPBE": -0.15}, "r²SCAN mean Bader charges, e": {"Cu": -2.06, "Al": 1.03}}, "forms": {"as an interstitial": {"solution energy, eV": {"from O₂ gas": {"static": {"r²SCAN": -4.03, "r²SCAN+rVV10": -4.12, "PBEsol": -3.75, "RPBE": -3.27}, "with zero-point energies": {"r²SCAN": -4.0, "r²SCAN+rVV10": -4.09, "PBEsol": -3.72, "RPBE": -3.23}}, "from H₂O, leaving H₂": {"static": {"r²SCAN": -1.54, "r²SCAN+rVV10": -1.63, "PBEsol": -1.11, "RPBE": -0.9}, "with zero-point energies": {"r²SCAN": -1.77, "r²SCAN+rVV10": -1.86, "PBEsol": -1.33, "RPBE": -1.11}}}, "agreement": "r²SCAN, r²SCAN+rVV10, PBEsol and RPBE put the static solution energy from O₂ gas from -4.12 to -3.27 eV, a spread of 21% of r²SCAN's value.", "log₁₀ of the solubility in this form": {"under O₂": {"100 °C": {"r²SCAN": 49.1, "r²SCAN+rVV10": 50.3, "PBEsol": 45.3, "RPBE": 38.7}, "400 °C": {"r²SCAN": 24.9, "r²SCAN+rVV10": 25.6, "PBEsol": 22.8, "RPBE": 19.2}, "800 °C": {"r²SCAN": 13.8, "r²SCAN+rVV10": 14.2, "PBEsol": 12.5, "RPBE": 10.2}}, "under H₂O and H₂": {"100 °C": {"r²SCAN": 20.8, "r²SCAN+rVV10": 22.0, "PBEsol": 14.9, "RPBE": 12.0}, "400 °C": {"r²SCAN": 10.4, "r²SCAN+rVV10": 11.1, "PBEsol": 7.2, "RPBE": 5.5}, "800 °C": {"r²SCAN": 5.7, "r²SCAN+rVV10": 6.2, "PBEsol": 3.7, "RPBE": 2.7}}}, "r²SCAN's lowest form": {"form": "The guest lies 1.81 Å from the nearest site, which is one of Al.", "guest's nearest atoms' distances, Å": {"Al": [1.91, 1.91, 1.91, 1.91]}, "guest's Bader charge, e": -1.83, "guest's Bader volume, Å³": 13.1, "quanta of the guest's vibrations, meV": [48, 55, 55], "relaxation volume, Å³": 5.5, "strain energy of the fixed cell, eV": 0.01, "atoms around the guest (x y z from it, Å)": "Al 1.09 -1.09 1.13; Al -1.09 1.09 1.13; Al -1.09 -1.09 -1.13; Al 1.09 1.09 -1.13; Cu 3.08 0.00 0.00; Cu -3.08 0.00 0.00; Cu 0.00 3.08 0.00; Cu 0.00 -3.08 0.00; Al 2.13 2.13 1.24; Al -2.13 -2.13 1.24; Al 2.13 -2.13 -1.24; Al -2.13 2.13 -1.24"}}, "at the Al vacancy": {"lone vacancy's formation energy, eV": {"r²SCAN": 1.35, "r²SCAN+rVV10": 1.43, "PBEsol": 1.52, "RPBE": 1.31}, "solution energy, with the making of the vacancy, eV": {"from O₂ gas": {"static": {"r²SCAN": -2.96, "r²SCAN+rVV10": -2.97, "PBEsol": -2.52, "RPBE": -2.33}, "with zero-point energies": {"r²SCAN": -2.93, "r²SCAN+rVV10": -2.93, "PBEsol": -2.49, "RPBE": -2.29}}, "from H₂O, leaving H₂": {"static": {"r²SCAN": -0.48, "r²SCAN+rVV10": -0.48, "PBEsol": 0.11, "RPBE": 0.03}, "with zero-point energies": {"r²SCAN": -0.7, "r²SCAN+rVV10": -0.7, "PBEsol": -0.1, "RPBE": -0.17}}}, "binding energy, eV": {"static": {"r²SCAN": 0.29, "r²SCAN+rVV10": 0.28, "PBEsol": 0.29, "RPBE": 0.37}, "with zero-point energies": {"r²SCAN": 0.28, "r²SCAN+rVV10": 0.27, "PBEsol": 0.29, "RPBE": 0.37}}, "agreement": "r²SCAN, r²SCAN+rVV10, PBEsol and RPBE put the static binding energy from 0.28 to 0.37 eV, a spread of 31% of r²SCAN's value.", "log₁₀ of the vacancies per host atom that would trap half of the guests": {"100 °C": {"r²SCAN": -4.6, "r²SCAN+rVV10": -4.4, "PBEsol": -4.6, "RPBE": -5.7}, "400 °C": {"r²SCAN": -2.9, "r²SCAN+rVV10": -2.8, "PBEsol": -2.9, "RPBE": -3.5}, "800 °C": {"r²SCAN": -2.1, "r²SCAN+rVV10": -2.0, "PBEsol": -2.1, "RPBE": -2.5}}, "in r²SCAN": {"form": "The guest lies 1.69 Å from the nearest site, which is one of Al. Site with no atom of its own within 0.7 Å: Al (2.0 Å from the guest).", "guest's nearest atoms' distances, Å": {"Al": [1.81, 1.81, 1.83]}, "guest's Bader charge, e": -1.74, "guest's Bader volume, Å³": 14.4, "quanta of the guest's vibrations, meV": [36, 65, 71], "relaxation volume, Å³": 1.1, "strain energy of the fixed cell, eV": 0.0, "atoms around the guest (x y z from it, Å)": "Al -1.04 -1.12 -0.97; Al 1.12 1.04 -0.97; Al -0.89 0.89 1.33; Cu -3.04 -0.01 0.19; Cu 0.01 3.04 0.19; Cu 3.12 0.01 0.20; Cu -0.01 -3.12 0.20; Al 2.12 -2.12 -0.96; Al -2.10 2.10 -1.04; Al 2.15 2.09 1.42; Al -2.09 -2.15 1.42"}}, "at the Cu vacancy": {"lone vacancy's formation energy, eV": {"r²SCAN": 1.16, "r²SCAN+rVV10": 1.17, "PBEsol": 1.15, "RPBE": 1.02}, "solution energy, with the making of the vacancy, eV": {"from O₂ gas": {"static": {"r²SCAN": -2.99, "r²SCAN+rVV10": -3.07, "PBEsol": -2.7, "RPBE": -2.35}, "with zero-point energies": {"r²SCAN": -2.97, "r²SCAN+rVV10": -3.05, "PBEsol": -2.67, "RPBE": -2.32}}, "from H₂O, leaving H₂": {"static": {"r²SCAN": -0.51, "r²SCAN+rVV10": -0.58, "PBEsol": -0.06, "RPBE": 0.01}, "with zero-point energies": {"r²SCAN": -0.73, "r²SCAN+rVV10": -0.81, "PBEsol": -0.29, "RPBE": -0.2}}}, "binding energy, eV": {"static": {"r²SCAN": 0.12, "r²SCAN+rVV10": 0.12, "PBEsol": 0.11, "RPBE": 0.1}, "with zero-point energies": {"r²SCAN": 0.13, "r²SCAN+rVV10": 0.12, "PBEsol": 0.11, "RPBE": 0.1}}, "agreement": "r²SCAN, r²SCAN+rVV10, PBEsol and RPBE put the static binding energy from 0.10 to 0.12 eV, a spread of 17% of r²SCAN's value.", "log₁₀ of the vacancies per host atom that would trap half of the guests": {"100 °C": {"r²SCAN": -2.8, "r²SCAN+rVV10": -2.8, "PBEsol": -2.6, "RPBE": -2.5}, "400 °C": {"r²SCAN": -2.1, "r²SCAN+rVV10": -2.0, "PBEsol": -1.9, "RPBE": -1.9}, "800 °C": {"r²SCAN": -1.7, "r²SCAN+rVV10": -1.7, "PBEsol": -1.6, "RPBE": -1.6}}, "in r²SCAN": {"form": "The guest lies 1.73 Å from the nearest site, which is one of Al. Site with no atom of its own within 0.7 Å: Cu (2.9 Å from the guest).", "guest's nearest atoms' distances, Å": {"Al": [1.9, 1.9, 1.94, 1.94]}, "guest's Bader charge, e": -1.84, "guest's Bader volume, Å³": 13.6, "quanta of the guest's vibrations, meV": [46, 50, 56], "relaxation volume, Å³": -0.8, "strain energy of the fixed cell, eV": 0.0, "atoms around the guest (x y z from it, Å)": "Al 1.13 -1.03 -1.12; Al -1.13 -1.03 1.12; Al -1.06 1.17 -1.14; Al 1.06 1.17 1.14; Cu 3.08 0.14 0.00; Cu -3.08 0.14 0.00; Cu 0.00 3.18 0.00; Al -2.17 -2.00 -1.27; Al 2.17 -2.00 1.27; Al 2.12 2.26 -1.22; Al -2.12 2.26 1.22"}}}, "run_times": ["a perfect crystal, relaxed in r²SCAN in VASP, 4 runs (1 to 6 atoms): 50 to 1,471 s each on 32 vCPUs (AMD EPYC, Intel Xeon).", "a perfect crystal, relaxed in PBEsol in VASP, 3 runs (1 to 6 atoms): 27 to 657 s each on 32 vCPUs (AMD EPYC).", "a perfect crystal, relaxed in RPBE in VASP, 3 runs (1 to 6 atoms): 27 to 984 s each on 32 vCPUs (AMD EPYC, Intel Xeon).", "a perfect crystal, relaxed in r²SCAN+rVV10 in VASP, 3 runs (1 to 6 atoms): 52 to 1,586 s each on 32 vCPUs (AMD EPYC, Intel Xeon).", "a reference gas, relaxed in r²SCAN in VASP, with its vibrations, 3 runs (2 to 3 atoms): 197 to 478 s each on 16 vCPUs (AMD EPYC).", "a reference gas, relaxed in PBEsol in VASP, with its vibrations, 3 runs (2 to 3 atoms): 195 to 297 s each on 16 vCPUs (AMD EPYC, Intel Xeon).", "a reference gas, relaxed in RPBE in VASP, with its vibrations, 3 runs (2 to 3 atoms): 90 to 297 s each on 16 vCPUs (AMD EPYC, Intel Xeon).", "a reference gas, relaxed in r²SCAN+rVV10 in VASP, with its vibrations, 3 runs (2 to 3 atoms): 550 to 1,077 s each on 16 vCPUs (AMD EPYC).", "single points in r²SCAN and r²SCAN+rVV10 in VASP, with Bader charges by critic2, and r²SCAN's levels on the fine mesh, 8 runs (95 to 97 atoms): 1,627 to 4,146 s each on 32 vCPUs (AMD EPYC, Intel Xeon).", "a PBEsol single point in VASP, on the coarse mesh, 8 runs (95 to 97 atoms): 329 to 674 s each on 16 vCPUs (AMD EPYC, Intel Xeon).", "a RPBE single point in VASP, on the coarse mesh, 8 runs (95 to 97 atoms): 485 to 1,023 s each on 16 vCPUs (AMD EPYC, Intel Xeon).", "a search for forms and paths with the learned potential PET-MAD-S 1.6, which only proposes structures (97 atoms): 265 s on 8 vCPUs (AMD EPYC).", "a search for forms and paths with the learned potential PET-OMat-S 1.0, which only proposes structures (97 atoms): 371 s on 8 vCPUs (Intel Xeon).", "the choice of the next runs, with any further paths from the learned potential PET-MAD-S 1.6, 4 runs: 1 to 3 s each on 4 vCPUs (AMD EPYC).", "a r²SCAN single point in VASP, to screen a proposed structure, 21 runs (95 to 97 atoms): 327 to 697 s each on 16 vCPUs (AMD EPYC, Intel Xeon).", "a r²SCAN relaxation in VASP, with the guest's force constants, 4 runs (96 to 97 atoms): 1,179 to 1,623 s each on 32 vCPUs (AMD EPYC).", "a r²SCAN search for a saddle in VASP, with the guest's force constants and a descent to its ends, 2 runs (97 atoms): 3,624 to 5,354 s each on 32 vCPUs (AMD EPYC, Intel Xeon).", "PBEsol single points in VASP, with and without spin, 4 runs (96 to 97 atoms): 760 to 1,049 s each on 16 vCPUs (AMD EPYC, Intel Xeon).", "a search for single sites' forms with the learned potential PET-MAD-S 1.6, which only proposes structures, 2 runs (95 atoms): 163 to 310 s each on 4 vCPUs (AMD EPYC).", "a search for single sites' forms with the learned potential PET-OMat-S 1.0, which only proposes structures, 2 runs (95 atoms): 153 to 224 s each on 4 vCPUs (AMD EPYC).", "a r²SCAN relaxation in VASP, 2 runs (95 atoms): 719 to 794 s each on 32 vCPUs (AMD EPYC, Intel Xeon).", "a search for the guest's forms at a vacancy with the learned potential PET-MAD-S 1.6, which only proposes structures, 4 runs (96 atoms): 145 to 289 s each on 8 vCPUs (AMD EPYC, Intel Xeon).", "a search for the guest's forms at a vacancy with the learned potential PET-OMat-S 1.0, which only proposes structures, 2 runs (96 atoms): 149 to 182 s each on 8 vCPUs (Intel Xeon)."]}